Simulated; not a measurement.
{"material": "Pmc2₁ InGaN₂(010) [wurtzite (10-10)] on Pnma CaSc₂O₄(100)", "family": "junctions of semiconductors and insulators", "design": {"substrate": "CaSc2O4", "film": "InGaN2", "fit": 1}, "method": "One abrupt interface between two stoichiometric slabs in vacuum, at 0 K, with the film strained to the substrate. Indices are on the axes of each space group's standard setting. Each crystal was relaxed beforehand in r²SCAN+rVV10 in VASP. The learned potential PET-MAD ranked its faces and endings, and with D3 chose the arrangement, and but for magnetic metals and some other magnets set the film's thinning and inner displacements and each slab's far face, which DFT holds as they are. r²SCAN+rVV10 in our DFT code (PAW, 480 eV, dipole correction) relaxed up to 6 Å on each side of the interface, and the same atoms of each slab alone, for up to three pairs of endings. The values are those of the pair with the highest work of separation less the cost of its two cuts, which is the potential's less what the bare slabs gain in DFT. Band edges are those of the unstrained bulk crystals in HSE06, plus any spin–orbit shift from r²SCAN in VASP, lined up by the atoms' potentials in each slab's middle, and followed to the interface along any field there.", "check_against_measurements": {"summary": "The valence offsets were compared with published measurements on 103 pairs, whatever face was measured, and the conduction offsets on 40, many of them derived from measured gaps. They were 0.91 and 0.93 eV off (root mean square). Half of the valence offsets were within 0.38 eV, but 19 missed by over 1 eV, and the worst by 3.9 eV. Sorted afterwards, those with a face that is said to be made neutral by a partly filled plane, or with a warning of a field, did no better than predicting no change, and those with a gap of over 6 eV were about 1.2 eV off. The work and the dipole are unchecked. About a fifth of the library was added after this comparison: most of its magnets, ordered alloys and semimetals, every crystal of over 24 atoms, and those with Pr, Nd or a noble gas.", "properties": {"valence offset": {"bar": "missed, with a mean error in a change of 0.92 eV, against a bar of 0.35 and 1.76 for predicting no change", "least_change_taken_as_resolved": "0.95 eV"}, "conduction offset": {"bar": "missed, with a mean error in a change of 0.70 eV, against a bar of 0.35 and 1.42 for predicting no change", "least_change_taken_as_resolved": "0.95 eV"}}}, "warnings": ["Under this face, InGaN₂'s ordered cell has planes with unlike shares of In and Ga, where a random alloy's are alike. So its bare levels and the values belong to this ordering and ending, and needn't be the alloy's.", "Only those faces of CaSc₂O₄ that have small cells were tried, so it may have one of lower energy.", "InGaN₂ is a small ordered cell, which stands for a crystal whose mixed atoms are usually disordered. Its gap and band edges may differ from a random one's by a few tenths of an eV.", "Nothing tests how far the two crystals would react in time, or whether this interface could be grown. Other faces, endings or oxygen contents can give very different values."], "caution": "Some of these results are doubtful; see the notes after them.", "substrate": {"formula": "CaSc2O4", "space_group": "Pnma", "lattice_lengths_A": [9.422, 3.139, 11.103], "face": "(100)", "cells_in_the_ending": 1, "outer_planes_before_relaxing": "Ca, O at 0.3 Å, O at 1.1 Å, Sc₂O at 1.6 Å (the cut goes through a plane of Ca₂, and leaves it partly filled, with Ca)", "on_the_relaxed_bare_face": "each element's outermost atom lies at a depth of 0.0 Å for Ca, 0.1 Å for O and 1.3 Å for Sc", "hse06_gap_eV": 5.2, "r2scan_rvv10_gap_without_spin_orbit_coupling_eV": 3.99, "spin_orbit_coupling_included": false, "bare_ionisation_energy_eV": 5.53, "bare_electron_affinity_eV": 0.33}, "film": {"formula": "InGaN2", "space_group": "Pmc2_1", "lattice_lengths_A": [3.341, 5.848, 5.45], "face": "(010)", "cells_in_the_ending": 1, "outer_planes_before_relaxing": "InN, GaN at 1.0 Å, GaN at 2.8 Å", "on_the_relaxed_bare_face": "each element's outermost atom lies at a depth of 0.0 Å for N, 0.2 Å for In and 0.9 Å for Ga", "note": "The lattice lengths are the unstrained crystal's, and the bare levels the strained film's.", "hse06_gap_eV": 1.59, "r2scan_rvv10_gap_without_spin_orbit_coupling_eV": 0.82, "spin_orbit_coupling_included": true, "bare_ionisation_energy_eV": 5.86, "bare_electron_affinity_eV": 4.26}, "fit": "4 cells of InGaN₂(010) on 2 of CaSc₂O₄(100), with [10-1] along [010], in 69.7 Å² and 240 atoms; the film is strained by +0.5% and −4.7% in the plane and +1.8% along its normal", "values": {"valence_offset_eV": 0.99, "conduction_offset_eV": -2.61, "work_of_separation_J_per_m2": 0.92, "shortest_distance_across_A": 2.12, "interface_dipole_eV": 1.32, "alignment": "straddling (type I), with the lower conduction edge in InGaN₂ and the higher valence edge in InGaN₂"}, "standard_errors": {}, "definitions": {"valence_offset_eV": "The film's valence edge less the substrate's.", "conduction_offset_eV": "The film's conduction edge less the substrate's.", "work_of_separation_J_per_m2": "The energy to part the interface into two relaxed slabs, with the film still strained.", "shortest_distance_across_A": "The shortest distance between an atom of the substrate and one of the film.", "interface_dipole_eV": "How far joining raises the film's levels against the substrate's, from where a common vacuum level puts them."}, "search": ["the learned potential PET-MAD, with D3's dispersion, relaxed 32 placings of 2 pairs of endings, and has a work of separation of 0.98 J/m² for this one", "CaSc₂O₄ ends, before relaxing and in one cell of its face, in Ca, O at 0.3 Å, O at 1.1 Å, Sc₂O at 1.6 Å (the cut goes through a plane of Ca₂, and leaves it partly filled, with Ca)", "InGaN₂ ends, before relaxing and in one cell of its face, in InN, GaN at 1.0 Å, GaN at 2.8 Å", "InGaN₂'s indices are on its ordered cell's axes, and its (010) is the (10-10) face of its parent wurtzite"], "other_endings": ["in the same DFT with InGaN₂ ending in GaN, InN at 1.0 Å, which ranks 0.08 J/m² behind: valence offset +0.06 eV, conduction offset −3.54 eV, dipole +1.24 eV and work of separation 0.90 J/m², with a bare ionisation energy of 6.71 eV for InGaN₂ and Ga–O nearest across (its joined cell's furthest atom, of Ga, moved 0.67 Å)"], "bonding": "shortest distance across 2.12 Å (In–O, the film's atom first); contacts within 1.17 times their covalent radii and 0.7 Å of both atoms' shortest: In–O 2.9 per nm² at 2.12–2.23 Å, N–Ca 2.9 per nm² at 2.44–2.47 Å, In–Ca 1.4 per nm² at 2.87 Å, Ga–Ca 1.4 per nm² at 2.90 Å, In–Sc 1.4 per nm² at 3.61 Å", "structure": {"cell_A": [[6.279, 0.0, 0.0], [0.0, 11.103, 0.0], [0.0, 0.0, 56.0]], "symbols": "Ca O O Sc O Sc O O Sc Sc O O O Ca Ca O O Sc O Sc O O Sc Sc O O O Ca Ca O O Sc O Sc O O Sc Sc O O O Ca Ca O O O Sc Sc O O Sc Sc O O O Ca Ca O O Sc O Sc O O Sc Sc O O O Ca Ca O O Sc O Sc O O Sc Sc O O O Ca Ca O O Sc O Sc O O Sc Sc O O O Ca Ca O O O Sc Sc O O Sc Sc O O O Ca In N Ga N N Ga N In In N Ga N N Ga N In In N Ga N N Ga N In In N Ga N N Ga N In In N Ga N N Ga N In In N Ga N N Ga N In In N Ga N N Ga N In In N Ga N N Ga N In In N Ga N N Ga N In In N Ga N N Ga N In In N Ga N N Ga N In In N Ga N N Ga N In In N Ga N N Ga N In In N Ga N N Ga N In In N Ga N N Ga N In In N Ga N N Ga N In", "substrate_atoms": 112, "positions_from_the_learned_potential_A": [[2.36, 9.28, 7.23], [0.79, 7.64, 7.37], [0.79, 10.88, 7.94], [2.35, 1.17, 8.64], [2.36, 4.76, 8.54], [2.35, 6.74, 8.53], [0.78, 2.29, 9.11], [2.36, 8.76, 9.5], [0.79, 4.31, 9.74], [0.79, 9.88, 10.08], [0.79, 6.43, 9.99], [2.36, 0.26, 10.41], [2.35, 3.62, 11.21], [0.78, 1.82, 11.58], [2.36, 7.18, 11.61], [0.78, 9.2, 12.0], [0.78, 5.81, 12.77], [2.35, 4.36, 13.19], [2.35, 0.84, 13.19], [2.35, 9.86, 13.28], [0.78, 3.15, 13.75], [2.35, 7.95, 14.14], [0.78, 1.25, 14.61], [0.78, 6.74, 14.7], [0.78, 10.26, 14.7], [2.35, 5.29, 15.12], [2.35, 1.92, 15.91], [0.78, 3.85, 16.25], [2.35, 9.4, 16.35], [0.78, 7.47, 16.69], [0.78, 10.84, 17.48], [2.35, 1.19, 17.9], [2.35, 4.71, 17.9], [2.35, 6.8, 17.99], [0.78, 2.4, 18.46], [2.35, 8.7, 18.85], [0.78, 4.31, 19.32], [0.78, 9.91, 19.41], [0.78, 6.4, 19.41], [2.35, 0.26, 19.83], [2.35, 3.64, 20.55], [0.78, 1.64, 20.92], [2.34, 7.33, 21.02], [0.8, 9.19, 21.48], [0.78, 5.85, 22.21], [2.37, 0.73, 22.61], [2.34, 4.36, 22.46], [2.38, 9.79, 22.91], [0.78, 3.17, 22.94], [2.32, 7.86, 23.72], [0.82, 1.28, 23.91], [0.77, 6.67, 24.14], [0.84, 10.35, 24.43], [2.39, 5.26, 24.42], [2.29, 2.02, 25.02], [0.86, 3.88, 25.42], [5.5, 9.28, 7.23], [3.93, 7.64, 7.37], [3.93, 10.88, 7.94], [5.49, 1.17, 8.64], [5.49, 4.76, 8.54], [5.49, 6.74, 8.53], [3.92, 2.29, 9.11], [5.5, 8.76, 9.5], [3.93, 4.31, 9.74], [3.93, 9.88, 10.08], [3.93, 6.43, 9.99], [5.49, 0.26, 10.41], [5.49, 3.62, 11.21], [3.92, 1.82, 11.58], [5.5, 7.18, 11.61], [3.92, 9.2, 12.0], [3.92, 5.81, 12.77], [5.49, 4.36, 13.19], [5.49, 0.84, 13.19], [5.49, 9.86, 13.28], [3.92, 3.15, 13.75], [5.49, 7.95, 14.14], [3.92, 1.25, 14.61], [3.92, 6.74, 14.7], [3.92, 10.26, 14.7], [5.49, 5.29, 15.12], [5.49, 1.92, 15.91], [3.92, 3.85, 16.25], [5.49, 9.4, 16.35], [3.92, 7.47, 16.69], [3.92, 10.84, 17.48], [5.49, 1.19, 17.9], [5.49, 4.71, 17.9], [5.49, 6.8, 17.99], [3.92, 2.4, 18.46], [5.49, 8.7, 18.85], [3.92, 4.31, 19.32], [3.92, 9.91, 19.41], [3.92, 6.4, 19.41], [5.49, 0.26, 19.83], [5.5, 3.64, 20.56], [3.93, 1.61, 21.08], [5.51, 7.35, 21.06], [3.92, 9.15, 21.47], [3.92, 5.85, 22.12], [5.48, 0.75, 22.67], [5.5, 4.34, 22.48], [5.51, 9.8, 22.99], [3.92, 3.14, 22.95], [5.53, 7.82, 23.53], [3.9, 1.02, 24.25], [3.93, 6.69, 23.92], [3.92, 10.18, 24.15], [5.42, 5.24, 24.52], [5.61, 2.16, 25.15], [3.83, 3.66, 25.12], [1.78, 3.22, 48.51], [0.05, 2.19, 48.77], [0.39, 0.55, 47.85], [5.02, 10.66, 47.61], [1.09, 0.95, 46.01], [2.74, 1.93, 45.81], [4.05, 0.84, 44.89], [5.9, 1.95, 44.86], [1.96, 3.33, 42.83], [0.11, 2.22, 42.78], [0.4, 0.55, 41.81], [5.01, 10.67, 41.68], [1.09, 0.95, 40.04], [2.75, 1.94, 39.92], [4.03, 0.83, 38.95], [5.89, 1.94, 38.9], [1.96, 3.33, 36.88], [0.11, 2.22, 36.83], [0.4, 0.55, 35.86], [5.01, 10.67, 35.73], [1.09, 0.95, 34.09], [2.75, 1.94, 33.97], [4.03, 0.83, 33.0], [5.89, 1.94, 32.95], [2.0, 3.29, 30.93], [0.16, 2.15, 30.88], [0.38, 0.46, 29.85], [4.97, 10.64, 29.71], [1.05, 0.82, 28.04], [2.68, 1.84, 27.9], [3.89, 0.73, 26.96], [5.66, 1.73, 27.23], [3.35, 0.45, 48.51], [1.62, 10.52, 48.77], [1.96, 8.87, 47.85], [0.31, 7.89, 47.61], [2.66, 9.28, 46.01], [4.31, 10.26, 45.81], [5.62, 9.16, 44.89], [1.19, 10.27, 44.86], [3.53, 0.55, 42.83], [1.68, 10.55, 42.78], [1.97, 8.88, 41.81], [0.31, 7.89, 41.68], [2.66, 9.28, 40.04], [4.32, 10.27, 39.92], [5.6, 9.16, 38.95], [1.18, 10.27, 38.9], [3.53, 0.55, 36.88], [1.68, 10.55, 36.83], [1.97, 8.88, 35.86], [0.31, 7.89, 35.73], [2.66, 9.28, 34.09], [4.32, 10.27, 33.97], [5.6, 9.16, 33.0], [1.18, 10.27, 32.95], [3.54, 0.53, 30.9], [1.67, 10.54, 30.86], [1.93, 8.91, 29.86], [0.31, 7.86, 29.76], [2.51, 9.31, 28.01], [4.25, 10.19, 27.85], [5.49, 9.06, 26.96], [0.98, 10.17, 26.67], [4.92, 8.78, 48.51], [3.19, 7.74, 48.77], [3.53, 6.1, 47.85], [1.88, 5.11, 47.61], [4.23, 6.5, 46.01], [5.88, 7.48, 45.81], [0.91, 6.39, 44.89], [2.76, 7.5, 44.86], [5.1, 8.88, 42.83], [3.25, 7.77, 42.78], [3.54, 6.1, 41.81], [1.88, 5.11, 41.68], [4.23, 6.5, 40.04], [5.89, 7.49, 39.92], [0.9, 6.38, 38.95], [2.75, 7.49, 38.9], [5.1, 8.88, 36.88], [3.25, 7.77, 36.83], [3.54, 6.1, 35.86], [1.88, 5.11, 35.73], [4.23, 6.5, 34.09], [5.89, 7.49, 33.97], [0.9, 6.38, 33.0], [2.75, 7.49, 32.95], [5.13, 8.91, 30.9], [3.24, 7.87, 30.9], [3.52, 6.19, 30.09], [1.91, 5.14, 29.88], [4.22, 6.63, 28.31], [5.91, 7.54, 27.94], [0.86, 6.32, 26.95], [2.63, 7.43, 27.19], [0.21, 6.0, 48.51], [4.76, 4.96, 48.77], [5.1, 3.32, 47.85], [3.45, 2.34, 47.61], [5.8, 3.72, 46.01], [1.17, 4.7, 45.81], [2.48, 3.61, 44.89], [4.33, 4.72, 44.86], [0.39, 6.1, 42.83], [4.82, 5.0, 42.78], [5.11, 3.33, 41.81], [3.44, 2.34, 41.68], [5.8, 3.73, 40.04], [1.18, 4.71, 39.92], [2.47, 3.61, 38.95], [4.32, 4.72, 38.9], [0.39, 6.1, 36.88], [4.82, 5.0, 36.83], [5.11, 3.33, 35.86], [3.44, 2.34, 35.73], [5.8, 3.73, 34.09], [1.18, 4.71, 33.97], [2.47, 3.61, 33.0], [4.32, 4.72, 32.95], [0.38, 6.13, 30.96], [4.83, 4.98, 30.88], [5.14, 3.23, 30.03], [3.45, 2.32, 29.74], [5.92, 3.65, 28.21], [1.22, 4.78, 28.14], [2.51, 3.69, 27.2], [4.2, 4.68, 27.79]], "relaxed_positions_A": [[2.36, 9.28, 7.23], [0.79, 7.64, 7.37], [0.79, 10.88, 7.94], [2.35, 1.17, 8.64], [2.36, 4.76, 8.54], [2.35, 6.74, 8.53], [0.78, 2.29, 9.11], [2.36, 8.76, 9.5], [0.79, 4.31, 9.74], [0.79, 9.88, 10.08], [0.79, 6.43, 9.99], [2.36, 0.26, 10.41], [2.35, 3.62, 11.21], [0.78, 1.82, 11.58], [2.36, 7.18, 11.61], [0.78, 9.2, 12.0], [0.78, 5.81, 12.77], [2.35, 4.36, 13.19], [2.35, 0.84, 13.19], [2.35, 9.86, 13.28], [0.78, 3.15, 13.75], [2.35, 7.95, 14.14], [0.78, 1.25, 14.61], [0.78, 6.74, 14.7], [0.78, 10.26, 14.7], [2.35, 5.29, 15.12], [2.35, 1.92, 15.91], [0.78, 3.85, 16.25], [2.35, 9.4, 16.35], [0.78, 7.47, 16.69], [0.78, 10.84, 17.48], [2.35, 1.19, 17.9], [2.35, 4.71, 17.9], [2.35, 6.8, 17.99], [0.78, 2.4, 18.46], [2.35, 8.7, 18.85], [0.78, 4.31, 19.32], [0.78, 9.91, 19.41], [0.78, 6.4, 19.41], [2.35, 0.26, 19.83], [2.35, 3.64, 20.56], [0.79, 1.64, 20.92], [2.34, 7.33, 21.01], [0.8, 9.19, 21.48], [0.78, 5.84, 22.22], [2.36, 0.74, 22.6], [2.34, 4.36, 22.46], [2.38, 9.79, 22.91], [0.78, 3.18, 22.97], [2.33, 7.87, 23.74], [0.82, 1.28, 23.92], [0.77, 6.68, 24.14], [0.86, 10.36, 24.45], [2.4, 5.27, 24.44], [2.29, 2.02, 25.03], [0.86, 3.88, 25.42], [5.5, 9.28, 7.23], [3.93, 7.64, 7.37], [3.93, 10.88, 7.94], [5.49, 1.17, 8.64], [5.49, 4.76, 8.54], [5.49, 6.74, 8.53], [3.92, 2.29, 9.11], [5.5, 8.76, 9.5], [3.93, 4.31, 9.74], [3.93, 9.88, 10.08], [3.93, 6.43, 9.99], [5.49, 0.26, 10.41], [5.49, 3.62, 11.21], [3.92, 1.82, 11.58], [5.5, 7.18, 11.61], [3.92, 9.2, 12.0], [3.92, 5.81, 12.77], [5.49, 4.36, 13.19], [5.49, 0.84, 13.19], [5.49, 9.86, 13.28], [3.92, 3.15, 13.75], [5.49, 7.95, 14.14], [3.92, 1.25, 14.61], [3.92, 6.74, 14.7], [3.92, 10.26, 14.7], [5.49, 5.29, 15.12], [5.49, 1.92, 15.91], [3.92, 3.85, 16.25], [5.49, 9.4, 16.35], [3.92, 7.47, 16.69], [3.92, 10.84, 17.48], [5.49, 1.19, 17.9], [5.49, 4.71, 17.9], [5.49, 6.8, 17.99], [3.92, 2.4, 18.46], [5.49, 8.7, 18.85], [3.92, 4.31, 19.32], [3.92, 9.91, 19.41], [3.92, 6.4, 19.41], [5.49, 0.26, 19.83], [5.5, 3.65, 20.57], [3.93, 1.62, 21.05], [5.51, 7.34, 21.05], [3.92, 9.16, 21.48], [3.92, 5.85, 22.13], [5.49, 0.75, 22.65], [5.5, 4.34, 22.49], [5.5, 9.8, 22.95], [3.92, 3.13, 22.97], [5.53, 7.82, 23.52], [3.89, 1.05, 24.19], [3.94, 6.69, 23.93], [3.93, 10.2, 24.13], [5.42, 5.25, 24.53], [5.6, 2.17, 25.17], [3.83, 3.67, 25.13], [1.77, 3.21, 48.54], [0.05, 2.18, 48.79], [0.38, 0.53, 47.88], [5.01, 10.65, 47.64], [1.08, 0.94, 46.04], [2.74, 1.92, 45.84], [4.04, 0.83, 44.92], [5.9, 1.94, 44.89], [1.96, 3.32, 42.86], [0.1, 2.21, 42.81], [0.39, 0.54, 41.84], [5.01, 10.65, 41.71], [1.08, 0.94, 40.07], [2.75, 1.93, 39.95], [4.03, 0.82, 38.98], [5.88, 1.93, 38.93], [1.96, 3.32, 36.91], [0.1, 2.21, 36.86], [0.39, 0.54, 35.88], [5.01, 10.65, 35.76], [1.08, 0.94, 34.12], [2.75, 1.93, 34.0], [4.03, 0.82, 33.03], [5.88, 1.93, 32.98], [1.98, 3.29, 30.95], [0.15, 2.14, 30.91], [0.38, 0.46, 29.86], [4.96, 10.64, 29.74], [1.04, 0.82, 28.07], [2.66, 1.85, 27.91], [3.88, 0.73, 27.0], [5.65, 1.73, 27.24], [3.34, 0.44, 48.54], [1.62, 10.5, 48.79], [1.95, 8.86, 47.88], [0.3, 7.88, 47.64], [2.65, 9.26, 46.04], [4.31, 10.24, 45.84], [5.61, 9.15, 44.92], [1.19, 10.26, 44.89], [3.53, 0.54, 42.86], [1.67, 10.54, 42.81], [1.96, 8.87, 41.84], [0.3, 7.88, 41.71], [2.65, 9.27, 40.07], [4.32, 10.25, 39.95], [5.6, 9.15, 38.98], [1.17, 10.26, 38.93], [3.53, 0.54, 36.91], [1.67, 10.54, 36.86], [1.96, 8.87, 35.88], [0.3, 7.88, 35.76], [2.65, 9.27, 34.12], [4.32, 10.25, 34.0], [5.6, 9.15, 33.03], [1.17, 10.26, 32.98], [3.52, 0.53, 30.92], [1.66, 10.54, 30.89], [1.92, 8.91, 29.88], [0.31, 7.86, 29.8], [2.51, 9.31, 28.04], [4.25, 10.2, 27.89], [5.52, 9.09, 27.01], [1.01, 10.19, 26.67], [4.91, 8.76, 48.54], [3.18, 7.73, 48.79], [3.52, 6.09, 47.88], [1.87, 5.1, 47.64], [4.22, 6.49, 46.04], [5.87, 7.47, 45.84], [0.9, 6.38, 44.92], [2.76, 7.49, 44.89], [5.1, 8.87, 42.86], [3.24, 7.76, 42.81], [3.53, 6.09, 41.84], [1.87, 5.1, 41.71], [4.22, 6.49, 40.07], [5.89, 7.48, 39.95], [0.89, 6.37, 38.98], [2.74, 7.48, 38.93], [5.1, 8.87, 36.91], [3.24, 7.76, 36.86], [3.53, 6.09, 35.88], [1.87, 5.1, 35.76], [4.22, 6.49, 34.12], [5.89, 7.48, 34.0], [0.89, 6.37, 33.03], [2.74, 7.48, 32.98], [5.12, 8.91, 30.93], [3.23, 7.86, 30.93], [3.51, 6.18, 30.11], [1.9, 5.14, 29.91], [4.21, 6.64, 28.32], [5.91, 7.54, 27.97], [0.85, 6.31, 26.99], [2.61, 7.43, 27.2], [0.2, 5.99, 48.54], [4.75, 4.95, 48.79], [5.09, 3.31, 47.88], [3.44, 2.33, 47.64], [5.79, 3.71, 46.04], [1.17, 4.69, 45.84], [2.47, 3.6, 44.92], [4.33, 4.71, 44.89], [0.39, 6.09, 42.86], [4.81, 4.98, 42.81], [5.1, 3.31, 41.84], [3.44, 2.33, 41.71], [5.79, 3.72, 40.07], [1.18, 4.7, 39.95], [2.46, 3.6, 38.98], [4.31, 4.71, 38.93], [0.39, 6.09, 36.91], [4.81, 4.98, 36.86], [5.1, 3.31, 35.88], [3.44, 2.33, 35.76], [5.79, 3.72, 34.12], [1.18, 4.7, 34.0], [2.46, 3.6, 33.03], [4.31, 4.71, 32.98], [0.37, 6.13, 30.98], [4.82, 4.97, 30.91], [5.13, 3.23, 30.04], [3.44, 2.32, 29.77], [5.91, 3.65, 28.24], [1.21, 4.78, 28.15], [2.5, 3.69, 27.22], [4.2, 4.68, 27.79]], "largest_force_eV_per_A": 0.012}, "notes_on_the_results": {"warnings": ["CaSc₂O₄'s bare levels, and so the dipole, are those of its partly filled plane, and may be far from a real surface's. So may the line-up, where the crystals hardly bond."]}, "run_times": ["structure search with the learned potential PET-MAD and D3 (240 atoms): 556 s on 16 vCPUs (AMD EPYC).", "r²SCAN+rVV10 potentials and edges of a bulk crystal in our DFT code, 2 runs (8 to 28 atoms): 4 to 17 s each on 16 vCPUs (AMD EPYC, Intel Xeon).", "HSE06 band edges of a bulk crystal in our DFT code (28 atoms): 17 s on 60 vCPUs (AMD EPYC).", "HSE06 band edges of a bulk crystal in our DFT code (8 atoms): 22 s on 16 vCPUs (AMD EPYC).", "r²SCAN+rVV10 relaxation of a slab in our DFT code, 5 runs (112 to 240 atoms): 182 to 1,660 s each on 16 vCPUs (Intel Xeon).", "r²SCAN+rVV10 single point of a slab in our DFT code, 5 runs (112 to 240 atoms): 103 to 369 s each on 16 vCPUs (Intel Xeon)."]}